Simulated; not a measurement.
{"material": "P6₄22 TaSi₂(10-10) on P2₁2₁2₁ KAs(001)", "family": "metals on semiconductors and insulators", "design": {"substrate": "KAs", "film": "TaSi2", "fit": 1}, "method": "One abrupt interface between two stoichiometric slabs in vacuum, at 0 K, with the film strained to the substrate. Indices are on the axes of each space group's standard setting. Each crystal was relaxed beforehand in r²SCAN+rVV10 in VASP. The learned potential PET-MAD ranked its faces and endings, and with D3 chose the arrangement, and but for magnetic metals and some other magnets set the film's thinning and inner displacements and each slab's far face, which DFT holds as they are. r²SCAN+rVV10 in our DFT code (PAW, 480 eV, dipole correction) relaxed up to 6 Å on each side of the interface, and the same atoms of each slab alone, for up to three pairs of endings. The values are those of the pair with the highest work of separation less the cost of its two cuts, which is the potential's less what the bare slabs gain in DFT. Band edges are those of the unstrained bulk crystals in HSE06, plus any spin–orbit shift from r²SCAN in VASP, lined up by the atoms' potentials in each slab's middle, and followed to the interface along any field there.", "check_against_measurements": {"summary": "The barriers were compared with published measurements on 249 pairs, whatever face was measured and with a pair's two barriers related by its measured gap, and were 0.45 eV off for electrons and 0.53 for holes (root mean square), with the largest misses on wide gaps. Their differences between two substrates under one metal beat predicting none, though for electrons only narrowly without the gaps of over 5 eV, but those between two metals on one substrate didn't: they were 0.44 eV off against 0.38, though 70% of those measured at 0.2 eV or more had the right sign. The works were compared with those of 62 pairs, mostly from liquid drops on ceramics or glass and then raised by 28% (the median by which the solid metals' calculated surface energies exceed their liquids' measured surface tensions), and were 0.76 J/m² too high on average, most of all on nitrides, SiC and diamond, and their differences were worse than predicting none (1.04 against 0.54 J/m²). The dipole is unchecked. Where two metals' barriers were calculated to differ by 0.65 eV or more, the measured difference was typically a third of that, so a ranking of metals is the calculation's, and may not hold in real contacts. The 25 electron barriers that were calculated at 0.6 eV or less, with 1.5 eV or more for holes, were 0.5 eV too low on average. About a fifth of the library was added after this comparison: most of its magnets, ordered alloys and semimetals, every crystal of over 24 atoms, and those with Pr, Nd or a noble gas. Eleven electron barriers with those metals, seven of them Cr's, were then 0.77 eV off, or 0.43 without Cr on BN, which was 2.2 eV too low. Three more were stopped unfinished.", "properties": {"electron barrier": {"bar": "missed, with an error in a change of substrate of 0.63 eV, against a bar of 0.40 and 1.31 for predicting no change", "least_change_taken_as_resolved": "0.65 eV"}, "hole barrier": {"bar": "missed, with an error in a change of substrate of 0.80 eV, against a bar of 0.40 and 1.71 for predicting no change", "least_change_taken_as_resolved": "0.8 eV"}}, "failed": {"a barrier's change between two metals on one substrate": "an error of 0.44 eV, against a bar of 0.40 and 0.38 for predicting no change", "work of separation": "an error in a change of 1.04 J/m², against a bar of 0.45 and 0.54 for predicting no change"}}, "known_limit": "Against measurements of liquid metals on crystals with a gap, this method's works of separation did worse than predicting no change. They are those of ideal, clean faces, and can be many times the measured ones, above all on diamond, SiC and nitrides.", "warnings": ["Nothing tests how far the two crystals would react in time, or whether this interface could be grown. Other faces, endings or oxygen contents can give very different values."], "caution": "Some of these results are doubtful; see the notes after them.", "substrate": {"formula": "KAs", "space_group": "P2_12_12_1", "lattice_lengths_A": [6.401, 6.633, 11.551], "face": "(001)", "cells_in_the_ending": 1, "outer_planes_before_relaxing": "K, As at 1.2 Å, K at 1.5 Å, As at 2.1 Å", "on_the_relaxed_bare_face": "each element's outermost atom lies at a depth of 0.0 Å for K and 1.0 Å for As", "hse06_gap_eV": 1.35, "r2scan_rvv10_gap_without_spin_orbit_coupling_eV": 1.0, "spin_orbit_coupling_included": true, "bare_ionisation_energy_eV": 2.16, "bare_electron_affinity_eV": 0.81}, "film": {"formula": "TaSi2", "space_group": "P6_422", "lattice_lengths_A": [4.767, 4.767, 6.553], "face": "(10-10)", "cells_in_the_ending": 1, "outer_planes_before_relaxing": "Ta, Si₂ at 0.7 Å, Si at 1.3 Å, Ta₂ at 2.1 Å", "on_the_relaxed_bare_face": "each element's outermost atom lies at a depth of 0.0 Å for Ta and 0.3 Å for Si", "note": "The lattice lengths are the unstrained crystal's, and the bare levels the strained film's.", "bare_work_function_eV": 3.87}, "fit": "4 cells of TaSi₂(10-10) on 3 of KAs(001), with [0001] along [010], in 127.4 Å² and 204 atoms; the film is strained by +1.2% and +0.7% in the plane and −0.2% along its normal", "values": {"electron_barrier_eV": 0.31, "hole_barrier_eV": 1.04, "work_of_separation_J_per_m2": 1.22, "shortest_distance_across_A": 2.55, "interface_dipole_eV": 2.74}, "standard_errors": {}, "definitions": {"electron_barrier_eV": "The substrate's conduction edge less the Fermi level.", "hole_barrier_eV": "The Fermi level less the substrate's valence edge.", "work_of_separation_J_per_m2": "The energy to part the interface into two relaxed slabs, with the film still strained.", "shortest_distance_across_A": "The shortest distance between an atom of the substrate and one of the film.", "interface_dipole_eV": "How far joining raises the film's levels against the substrate's, from where a common vacuum level puts them."}, "search": ["the learned potential PET-MAD, with D3's dispersion, relaxed 32 placings of 2 pairs of endings, and has a work of separation of 1.33 J/m² for this one", "KAs ends, before relaxing and in one cell of its face, in K, As at 1.2 Å, K at 1.5 Å, As at 2.1 Å", "TaSi₂ ends, before relaxing and in one cell of its face, in Ta, Si₂ at 0.7 Å, Si at 1.3 Å, Ta₂ at 2.1 Å", "TaSi₂ is chiral, and the search may have laid it in either hand"], "other_endings": ["in the same DFT with TaSi₂ ending in Si₂, Si at 0.7 Å, Ta₂ at 1.4 Å, Si at 2.2 Å, which ranks 0.54 J/m² behind: electron barrier 0.51 eV, hole barrier 0.84 eV, dipole +3.13 eV and work of separation 0.67 J/m², with a bare work function of 4.45 eV for TaSi₂ and Si–As nearest across (its joined cell's furthest atom, of K, moved 2.25 Å; less sure, for a rearranged joined cell)"], "bonding": "shortest distance across 2.55 Å (Si–As, the film's atom first); contacts within 1.17 times their covalent radii and 0.7 Å of both atoms' shortest: Si–As 0.8 per nm² at 2.55 Å, Ta–As 4.7 per nm² at 2.57–2.86 Å, Si–K 7.1 per nm² at 2.99–3.54 Å, Ta–K 1.6 per nm² at 3.65–4.03 Å", "structure": {"cell_A": [[0.0, 6.633, 0.0], [-19.204, 0.0, 0.0], [0.0, 0.0, 48.0]], "symbols": "K As K As As K As K K As K As As K As K K As K As As K As K K As K As As K As K K As K As As K As K K As K As As K As K K As K As As K As K K As K As As K As K K As K As As K As K K As K As As K As K K As K As As K As K K As K As As K As K Si Si Si Ta Ta Si Si Si Ta Si Si Si Ta Ta Si Si Si Ta Si Si Si Ta Ta Si Si Si Ta Si Si Si Ta Ta Si Si Si Ta Si Si Si Ta Ta Si Si Si Ta Si Si Si Ta Ta Si Si Si Ta Si Si Si Ta Ta Si Si Si Ta Si Si Si Ta Ta Si Si Si Ta Si Si Si Ta Ta Si Si Si Ta Si Si Si Ta Ta Si Si Si Ta Si Si Si Ta Ta Si Si Si Ta Si Si Si Ta Ta Si Si Si Ta", "substrate_atoms": 96, "positions_from_the_learned_potential_A": [[-8.61, 2.47, 6.84], [-11.75, 2.15, 7.92], [-6.82, 5.92, 8.31], [-10.14, 0.42, 8.76], [-6.97, 2.9, 9.63], [-10.19, 4.04, 10.15], [-8.52, 1.17, 10.51], [-11.7, 0.99, 11.67], [-7.49, 4.33, 12.52], [-10.69, 4.49, 13.68], [-8.98, 0.72, 14.03], [-12.21, 6.21, 14.62], [-9.01, 3.74, 15.37], [-12.18, 2.6, 15.95], [-7.49, 5.46, 16.31], [-10.69, 5.62, 17.47], [-8.52, 2.3, 18.29], [-11.71, 2.14, 19.45], [-7.02, 5.91, 19.81], [-10.2, 0.42, 20.39], [-7.0, 2.9, 21.15], [-10.22, 4.04, 21.73], [-8.51, 1.17, 22.08], [-11.72, 1.01, 23.25], [-7.59, 4.09, 24.13], [-10.58, 3.76, 25.81], [-9.0, 0.44, 25.39], [-11.98, 5.77, 26.05], [-9.76, 3.26, 28.25], [-12.88, 2.09, 27.89], [-6.86, 5.65, 27.8], [-9.82, 6.56, 28.29], [-2.21, 2.47, 6.84], [-5.35, 2.15, 7.92], [-0.42, 5.92, 8.31], [-3.74, 0.42, 8.76], [-0.57, 2.9, 9.63], [-3.79, 4.04, 10.15], [-2.11, 1.17, 10.51], [-5.29, 0.99, 11.67], [-1.09, 4.33, 12.52], [-4.29, 4.49, 13.68], [-2.58, 0.72, 14.03], [-5.81, 6.21, 14.62], [-2.61, 3.74, 15.37], [-5.78, 2.6, 15.95], [-1.09, 5.46, 16.31], [-4.29, 5.62, 17.47], [-2.11, 2.3, 18.29], [-5.31, 2.14, 19.45], [-0.62, 5.91, 19.81], [-3.79, 0.42, 20.39], [-0.59, 2.9, 21.15], [-3.82, 4.04, 21.73], [-2.11, 1.17, 22.08], [-5.31, 1.01, 23.25], [-1.11, 3.99, 24.19], [-4.21, 3.84, 25.38], [-2.46, 0.55, 25.3], [-5.47, 5.83, 25.8], [-2.48, 3.5, 27.24], [-6.6, 2.35, 27.21], [-1.15, 5.49, 27.71], [-3.87, 0.69, 28.22], [-15.01, 2.47, 6.84], [-18.15, 2.15, 7.92], [-13.22, 5.92, 8.31], [-16.54, 0.42, 8.76], [-13.37, 2.9, 9.63], [-16.59, 4.04, 10.15], [-14.92, 1.17, 10.51], [-18.1, 0.99, 11.67], [-13.89, 4.33, 12.52], [-17.09, 4.49, 13.68], [-15.38, 0.72, 14.03], [-18.61, 6.21, 14.62], [-15.41, 3.74, 15.37], [-18.58, 2.6, 15.95], [-13.89, 5.46, 16.31], [-17.09, 5.62, 17.47], [-14.92, 2.3, 18.29], [-18.11, 2.14, 19.45], [-13.42, 5.91, 19.81], [-16.6, 0.42, 20.39], [-13.4, 2.9, 21.15], [-16.62, 4.04, 21.73], [-14.91, 1.17, 22.08], [-18.12, 1.01, 23.25], [-13.87, 3.55, 24.56], [-17.19, 4.01, 25.39], [-15.2, 6.63, 25.14], [-18.52, 5.91, 26.04], [-15.86, 3.44, 27.44], [-18.8, 2.16, 27.66], [-13.03, 5.42, 28.31], [-15.98, 0.25, 28.06], [-17.62, 6.19, 41.16], [-0.48, 2.19, 41.16], [-16.25, 4.19, 40.76], [-0.71, 6.39, 40.05], [-17.39, 1.98, 40.05], [-18.65, 4.19, 39.41], [-0.57, 1.95, 38.62], [-17.52, 6.43, 38.61], [-1.84, 4.19, 38.0], [-0.59, 6.38, 37.35], [-17.5, 2.0, 37.35], [-18.65, 4.19, 36.74], [-17.45, 6.4, 35.98], [-0.65, 1.98, 35.98], [-1.85, 4.19, 35.25], [-17.39, 1.97, 34.57], [-0.7, 6.4, 34.59], [-18.66, 4.17, 33.95], [-17.4, 6.38, 33.27], [-0.7, 1.97, 33.26], [-16.27, 4.17, 32.67], [-0.61, 6.36, 31.93], [-17.46, 1.97, 31.86], [-18.7, 4.13, 30.96], [-0.82, 1.94, 30.58], [-17.43, 6.23, 30.64], [-1.89, 4.13, 29.89], [-12.82, 6.19, 41.16], [-14.88, 2.19, 41.16], [-11.45, 4.19, 40.76], [-15.11, 6.39, 40.05], [-12.59, 1.98, 40.05], [-13.85, 4.19, 39.41], [-14.98, 1.95, 38.62], [-12.72, 6.43, 38.61], [-16.25, 4.19, 38.0], [-15.0, 6.38, 37.35], [-12.7, 2.0, 37.35], [-13.85, 4.19, 36.74], [-12.65, 6.4, 35.98], [-15.05, 1.98, 35.98], [-16.26, 4.19, 35.24], [-12.59, 1.99, 34.59], [-15.12, 6.4, 34.57], [-13.86, 4.19, 33.95], [-12.61, 6.42, 33.28], [-15.1, 1.97, 33.27], [-11.45, 4.21, 32.74], [-15.05, 6.35, 31.91], [-12.63, 2.05, 31.9], [-13.88, 4.18, 31.06], [-15.06, 1.98, 30.65], [-12.64, 6.43, 30.59], [-16.27, 4.04, 29.93], [-8.02, 6.19, 41.16], [-10.08, 2.19, 41.16], [-6.65, 4.19, 40.76], [-10.31, 6.39, 40.05], [-7.79, 1.98, 40.05], [-9.05, 4.19, 39.41], [-10.18, 1.95, 38.62], [-7.92, 6.43, 38.61], [-11.45, 4.19, 38.0], [-10.2, 6.38, 37.35], [-7.9, 2.0, 37.35], [-9.05, 4.19, 36.74], [-7.85, 6.4, 35.98], [-10.25, 1.98, 35.98], [-11.45, 4.19, 35.26], [-7.78, 1.99, 34.6], [-10.32, 6.41, 34.58], [-9.04, 4.21, 33.97], [-7.8, 6.42, 33.3], [-10.3, 1.98, 33.3], [-6.63, 4.22, 32.7], [-10.27, 6.37, 31.9], [-7.86, 2.04, 31.94], [-9.01, 4.23, 31.11], [-10.25, 2.06, 30.68], [-7.72, 6.47, 30.68], [-11.42, 4.22, 30.06], [-3.22, 6.19, 41.16], [-5.28, 2.19, 41.16], [-1.84, 4.19, 40.76], [-5.51, 6.39, 40.05], [-2.99, 1.98, 40.05], [-4.25, 4.19, 39.41], [-5.37, 1.95, 38.62], [-3.12, 6.43, 38.61], [-6.64, 4.19, 38.0], [-5.4, 6.38, 37.35], [-3.1, 2.0, 37.35], [-4.25, 4.19, 36.74], [-3.05, 6.4, 35.98], [-5.45, 1.98, 35.98], [-6.64, 4.2, 35.25], [-2.98, 1.98, 34.59], [-5.51, 6.41, 34.59], [-4.25, 4.18, 33.96], [-2.98, 6.4, 33.33], [-5.5, 2.0, 33.27], [-1.85, 4.17, 32.66], [-5.41, 6.41, 31.92], [-3.09, 1.99, 31.92], [-4.28, 4.15, 31.0], [-5.61, 2.05, 30.54], [-2.93, 6.25, 30.8], [-6.65, 4.32, 29.97]], "relaxed_positions_A": [[-8.61, 2.47, 6.84], [-11.75, 2.15, 7.92], [-6.82, 5.92, 8.31], [-10.14, 0.42, 8.76], [-6.97, 2.9, 9.63], [-10.19, 4.04, 10.15], [-8.52, 1.17, 10.51], [-11.7, 0.99, 11.67], [-7.49, 4.33, 12.52], [-10.69, 4.49, 13.68], [-8.98, 0.72, 14.03], [-12.21, 6.21, 14.62], [-9.01, 3.74, 15.37], [-12.18, 2.6, 15.95], [-7.49, 5.46, 16.31], [-10.69, 5.62, 17.47], [-8.52, 2.3, 18.29], [-11.71, 2.14, 19.45], [-7.02, 5.91, 19.81], [-10.2, 0.42, 20.39], [-7.0, 2.9, 21.15], [-10.22, 4.04, 21.73], [-8.51, 1.17, 22.08], [-11.72, 1.01, 23.25], [-7.58, 4.01, 24.1], [-10.54, 3.8, 25.83], [-8.93, 0.35, 25.38], [-12.02, 5.75, 26.05], [-9.75, 3.37, 28.24], [-12.88, 2.08, 27.89], [-6.89, 5.76, 27.9], [-9.85, 6.65, 28.31], [-2.21, 2.47, 6.84], [-5.35, 2.15, 7.92], [-0.42, 5.92, 8.31], [-3.74, 0.42, 8.76], [-0.57, 2.9, 9.63], [-3.79, 4.04, 10.15], [-2.11, 1.17, 10.51], [-5.29, 0.99, 11.67], [-1.09, 4.33, 12.52], [-4.29, 4.49, 13.68], [-2.58, 0.72, 14.03], [-5.81, 6.21, 14.62], [-2.61, 3.74, 15.37], [-5.78, 2.6, 15.95], [-1.09, 5.46, 16.31], [-4.29, 5.62, 17.47], [-2.11, 2.3, 18.29], [-5.31, 2.14, 19.45], [-0.62, 5.91, 19.81], [-3.79, 0.42, 20.39], [-0.59, 2.9, 21.15], [-3.82, 4.04, 21.73], [-2.11, 1.17, 22.08], [-5.31, 1.01, 23.25], [-1.08, 3.96, 24.22], [-4.21, 3.92, 25.32], [-2.5, 0.46, 25.25], [-5.61, 5.84, 25.8], [-2.49, 3.54, 27.17], [-6.57, 2.49, 27.19], [-1.15, 5.5, 27.69], [-3.87, 0.7, 28.16], [-15.01, 2.47, 6.84], [-18.15, 2.15, 7.92], [-13.22, 5.92, 8.31], [-16.54, 0.42, 8.76], [-13.37, 2.9, 9.63], [-16.59, 4.04, 10.15], [-14.92, 1.17, 10.51], [-18.1, 0.99, 11.67], [-13.89, 4.33, 12.52], [-17.09, 4.49, 13.68], [-15.38, 0.72, 14.03], [-18.61, 6.21, 14.62], [-15.41, 3.74, 15.37], [-18.58, 2.6, 15.95], [-13.89, 5.46, 16.31], [-17.09, 5.62, 17.47], [-14.92, 2.3, 18.29], [-18.11, 2.14, 19.45], [-13.42, 5.91, 19.81], [-16.6, 0.42, 20.39], [-13.4, 2.9, 21.15], [-16.62, 4.04, 21.73], [-14.91, 1.17, 22.08], [-18.12, 1.01, 23.25], [-13.91, 3.56, 24.56], [-17.13, 4.06, 25.38], [-15.21, 6.73, 25.14], [-18.52, 5.94, 26.0], [-15.83, 3.37, 27.43], [-18.81, 2.19, 27.64], [-13.03, 5.4, 28.32], [-16.0, 0.17, 28.03], [-17.63, 6.18, 41.23], [-0.49, 2.18, 41.23], [-16.26, 4.18, 40.84], [-0.72, 6.39, 40.12], [-17.41, 1.98, 40.12], [-18.66, 4.19, 39.49], [-0.59, 1.95, 38.69], [-17.54, 6.42, 38.68], [-1.86, 4.18, 38.07], [-0.61, 6.38, 37.42], [-17.52, 2.0, 37.42], [-18.66, 4.19, 36.81], [-17.47, 6.4, 36.05], [-0.66, 1.98, 36.05], [-1.86, 4.19, 35.31], [-17.4, 1.96, 34.61], [-0.7, 6.4, 34.63], [-18.68, 4.17, 33.98], [-17.4, 6.35, 33.32], [-0.73, 1.98, 33.3], [-16.29, 4.15, 32.7], [-0.59, 6.36, 31.95], [-17.5, 1.94, 31.91], [-18.71, 4.11, 30.98], [-0.87, 1.96, 30.58], [-17.41, 6.19, 30.65], [-1.89, 4.14, 29.9], [-12.83, 6.18, 41.23], [-14.9, 2.18, 41.23], [-11.46, 4.18, 40.84], [-15.12, 6.39, 40.12], [-12.61, 1.98, 40.12], [-13.86, 4.19, 39.49], [-14.99, 1.95, 38.69], [-12.73, 6.42, 38.68], [-16.26, 4.18, 38.07], [-15.01, 6.38, 37.42], [-12.72, 2.0, 37.42], [-13.86, 4.19, 36.81], [-12.66, 6.4, 36.05], [-15.06, 1.98, 36.05], [-16.27, 4.18, 35.3], [-12.61, 1.98, 34.62], [-15.13, 6.4, 34.62], [-13.88, 4.18, 33.98], [-12.63, 6.39, 33.32], [-15.14, 1.98, 33.3], [-11.46, 4.21, 32.77], [-15.07, 6.36, 31.94], [-12.64, 2.04, 31.91], [-13.91, 4.18, 31.08], [-15.14, 1.95, 30.62], [-12.62, 6.43, 30.62], [-16.27, 4.04, 29.94], [-8.03, 6.18, 41.23], [-10.1, 2.18, 41.23], [-6.66, 4.18, 40.84], [-10.32, 6.39, 40.12], [-7.81, 1.98, 40.12], [-9.06, 4.19, 39.49], [-10.19, 1.95, 38.69], [-7.93, 6.42, 38.68], [-11.46, 4.18, 38.07], [-10.21, 6.38, 37.42], [-7.91, 2.0, 37.42], [-9.06, 4.19, 36.81], [-7.86, 6.4, 36.05], [-10.26, 1.98, 36.05], [-11.47, 4.19, 35.31], [-7.8, 1.97, 34.63], [-10.33, 6.41, 34.61], [-9.05, 4.21, 34.0], [-7.79, 6.4, 33.3], [-10.32, 2.01, 33.34], [-6.64, 4.21, 32.75], [-10.3, 6.39, 31.92], [-7.87, 2.03, 31.95], [-9.0, 4.26, 31.14], [-10.3, 2.08, 30.73], [-7.6, 6.54, 30.6], [-11.43, 4.24, 30.06], [-3.23, 6.18, 41.23], [-5.3, 2.18, 41.23], [-1.86, 4.18, 40.84], [-5.52, 6.39, 40.12], [-3.01, 1.98, 40.12], [-4.26, 4.19, 39.49], [-5.39, 1.95, 38.69], [-3.13, 6.42, 38.68], [-6.66, 4.18, 38.07], [-5.41, 6.38, 37.42], [-3.11, 2.0, 37.42], [-4.26, 4.19, 36.81], [-3.06, 6.4, 36.05], [-5.46, 1.98, 36.05], [-6.65, 4.19, 35.31], [-3.0, 1.97, 34.63], [-5.52, 6.41, 34.63], [-4.25, 4.19, 33.99], [-2.96, 6.37, 33.35], [-5.52, 2.01, 33.32], [-1.86, 4.16, 32.68], [-5.38, 6.39, 31.97], [-3.13, 1.96, 31.95], [-4.27, 4.16, 31.04], [-5.63, 2.07, 30.52], [-2.91, 6.25, 30.78], [-6.66, 4.33, 30.03]], "largest_force_eV_per_A": 0.051}, "notes_on_the_results": {"warnings": ["The joined cell has rearranged, moving an atom of K in KAs by 2.0 Å, and another search could end elsewhere.", "The crystals have begun to react or mix, and the values include that. These atoms have lost at least half of their shortest bonds to their own crystal, and are bonded to the other: 3 As of KAs (from As to Ta) and 1 As of KAs (from As to Si)."]}, "run_times": ["structure search with the learned potential PET-MAD and D3 (204 atoms): 457 s on 16 vCPUs (Intel Xeon).", "r²SCAN+rVV10 potentials and edges of a bulk crystal in our DFT code (16 atoms): 16 s on 16 vCPUs (Intel Xeon).", "HSE06 band edges of a bulk crystal in our DFT code (16 atoms): 13 s on 16 vCPUs (AMD EPYC).", "r²SCAN+rVV10 relaxation of a slab in our DFT code, 5 runs (96 to 204 atoms): 295 to 1,619 s each on 16 vCPUs (AMD EPYC, Intel Xeon).", "r²SCAN+rVV10 single point of a slab in our DFT code, 2 runs (204 atoms): 341 to 491 s each on 60 vCPUs (AMD EPYC, Intel Xeon).", "r²SCAN+rVV10 single point of a slab in our DFT code, 3 runs (96 to 108 atoms): 81 to 309 s each on 16 vCPUs (AMD EPYC, Intel Xeon)."]}